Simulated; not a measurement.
{"series": "Pairs of an interstitial O with a defect on a site of Zr in monoclinic ZrO2, at the charge -1", "what_changes": "the partner", "about": "These values are gathered from the members' own records, and the series may have further members that aren't given here. A pair of members is compared in the methods that have both. The methods disagree on it if two put it in opposite orders, each by more than any stated margin, and it's otherwise too close to tell if one is within that margin. Signs are counted likewise. A percentage is null where the mean size is within the margin. Agreement between methods doesn't show that they're right.", "quantities": [{"quantity": "the relaxation volume with the Fermi level tied to the valence band's edge, in Å³", "methods_and_checks": ["Plane-wave PAW DFT, from supercells' stresses, with each method on its own lattice. Against measurements, and as a share of their mean size, HSE06 missed the volumes of 12 dopants in Si, Ge, GaAs and diamond by 20% on average, the pressure shifts of 16 levels in Si, Ge, GaAs and InP by 19%, and the traceless dipoles of 6 defects in Si and diamond by 26%, with every clear sign right. Most of those levels' shifts are largely the band's own. No other host was checked, and so no oxide or nitride."], "members": [{"member": "Nb on a site of Zr", "HSE06": -3.4, "DD-r²SCAN": -2.6, "r²SCAN": -2.1}, {"member": "Ta on a site of Zr", "HSE06": -3.6, "DD-r²SCAN": -2.9, "r²SCAN": -2.5}], "agreement": {"margin": 0.7, "all methods": {"on_each_member's_sign": {"agree": 2, "disagree": 0}, "on_each_pair's_order": {"agree": 0, "disagree": 0, "too_close_to_tell": 1}}, "DD-r²SCAN against HSE06": {"on_each_member's_sign": {"agree": 2, "disagree": 0}, "on_each_pair's_order": {"agree": 0, "disagree": 0, "too_close_to_tell": 1}, "mean_difference": 0.75, "mean_absolute_difference_as_percent_of_the_mean_size": 21.4, "mean_absolute_difference_in_changes_between_members_as_percent_of_their_mean_size": null}, "r²SCAN against HSE06": {"on_each_member's_sign": {"agree": 2, "disagree": 0}, "on_each_pair's_order": {"agree": 0, "disagree": 0, "too_close_to_tell": 1}, "mean_difference": 1.2, "mean_absolute_difference_as_percent_of_the_mean_size": 34.3, "mean_absolute_difference_in_changes_between_members_as_percent_of_their_mean_size": null}}}]}